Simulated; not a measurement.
{"film": "amorphous In–Zn oxide (In:Zn = 1:1)", "defect": "one added F", "method": "Plane-wave PAW DFT in our DFT code, at the one k-point (¼, ¼, ¼) and at the film's own fixed lattice. r²SCAN found the structures, with the middle of a smooth cutoff at 330 eV in the searches and then at 540 eV. HSE06, DD-PBE0 and HISS are single points at those structures, at 510 eV. DD-PBE0 has 1/ε∞ = 0.248 of exact exchange, by the film's calculated ε∞, and HISS is a double range-separated hybrid. An even number of electrons was relaxed without spin, and then tested for a lower magnetic state in r²SCAN, but not in the hybrids. \"HSE06, relaxed\" is no single point, but has each structure converged again in HSE06. At each charge DFT relaxed starting structures about the site. Where a first round of those gave a form of the wanted sort, with an even number of electrons, a learned potential proposed more. The lowest form of that sort was taken, which needn't be the lowest in the cell. Where hops were searched, it then settled, step by step, into any lower minimum that it reaches with its charge kept, either over less than 0.2 eV or, if that minimum is no hop away, by a way no higher than its lowest hop. The film wasn't annealed about it. Only the ion F⁻ was searched, between the film's atoms or in the place of an O that it pushes out. The first starts lay within about 3.5 Å of the chosen O, and were followed wherever they relaxed to. A hop moves the defect by over 1.5 Å, or changes which anions are bonded to each other. It keeps its charge all the way, and in r²SCAN has a barrier back of at least 0.15 eV. Ways on which the charge leaves for a band weren't aimed at, and don't count. A move of under 2.5 Å counts only if the ion both loses a metal and gains one. Changing places with an O was hardly searched. A hop may only cross the void that it's in, and leaving that can take several times as much, so the lowest doesn't show how mobile it is. A hop's barrier is r²SCAN's highest saddle over the start, with no zero-point energy or correction for images. Where it has several, those within 0.1 eV of that one were tested too, and some lower ones, as where its prefactor is large. Its rate adds the waiting time over any of them that lengthens the wait by a quarter or more in some method. An untested one may still be the slowest. A rate is along that one way, and counts no time in any minimum but the start. A hop's end may fall further. A single hop may be undone, so these aren't the activation energies of diffusion. Rates are from harmonic transition-state theory with quantum modes and no thermal expansion, times Skodje and Truhlar's tunnelling factor for a parabolic barrier. A prefactor is one saddle's rate divided by exp(−barrier/kT), so it includes the zero-point energy, which the barrier leaves out. Every method's rate has r²SCAN's prefactor, in which any other mode within 15 cm⁻¹ of zero counts as 15. A hop is a site's lowest of its sort in r²SCAN, even where the defect would sooner ionise. A site has no value where none of that sort was converged, and may have none where its search suggests a lower one, so those that have one needn't be typical. Nor has it one in a method in which the hop is shallow, with a filled level at its start or a counted saddle over the conduction edge or within 0.3 eV of it. Of a site's hops that end with the same sort of bonds among anions, only the lowest counts, and none does where a lower way was left unjoined. Two sites that lead to one form and hop count once. Each quantity is over the sites that have it in all the methods shown, if there are at least four, and a method that lacks over a fifth of its sites isn't shown. Any groups are by the metals about the defect's anion at the start.", "film's_making": "The film is modelled by 7 cubic, periodic and stoichiometric cells of 162 atoms, with no surface and no hydrogen of their own. A learned potential cooled each from a melt, at 10 K/ps from 1,900 to 700 K, at no pressure. 5 more of this film's cells were dropped for beginning to crystallise. r²SCAN relaxed the cells to zero pressure, though a cube keeps a shear stress of about 1 GPa, and aged them: it put a vacancy (neutral, and +2) or a proton at each O, or a hydride beside each metal atom, relaxed, undid that and relaxed again, and kept any form that was over 0.04 eV lower with no O–O or metal–metal bond. A wider search can still find lower ones. A sputtered or ALD film isn't made so, and its structure may differ.", "known_errors": {"hops": "At 14 sites of seven such defects in two compositions, r²SCAN's search was repeated with about twice the starts and paths. Two, of F and Cl in an O's place, found lower starts and hadn't ended. Of the others' 14 lowest barriers, eight stayed within 0.05 eV, and six fell, by 3 to 23%, so a lower hop is often missed. Converged again in cells four times as large, in r²SCAN at the lower cutoff, 13 barriers moved by 0.06 eV (root mean square; 4% of their mean), and one of them by about 20%. Another, which moves 26 atoms, didn't converge there. At the same structures, 94 r²SCAN barriers, none of them O₂'s, differed in VASP by 0.05 eV (root mean square; 4% of their mean), and the oxide ion's by 9%. Against the RPA at the same structures, 131 barriers of F, Cl, N₂ and the oxide ion differed by 8% in r²SCAN, 4% in HSE06, 5% in DD-PBE0 and 14% in HISS (root mean squares, over their mean of 1.3 eV). These defects' prefactors weren't tested, and nor was the harmonic approximation."}, "lab_check": {"hops": "We know of no measured barrier or rate that is surely this defect's, so these values are unchecked."}, "density_g/cm³": 6.32, "sites": "14 in 7 cells, each an O that was chosen at random, apart from its cell's others", "of_which_are_in_a_lower_form_of_their_cell,_to_which_the_defect_led,_and_needn't_be_typical": 1, "sites_at_which_a_hop_was_found,_by_charge": {"−1": 14}, "the barrier of the lowest hop found at charge −1 (F moves to another place), in eV": {"sites": 12, "mean": {"r²SCAN": 1.01, "HSE06": 1.01, "DD-PBE0": 1.01, "HISS": 1.03, "HSE06, relaxed": 1.0}, "standard_deviation": {"r²SCAN": 0.37, "HSE06": 0.39, "DD-PBE0": 0.39, "HISS": 0.46, "HSE06, relaxed": 0.39}, "least": {"r²SCAN": 0.36, "HISS": 0.06}, "most": {"r²SCAN": 1.69, "HSE06": 1.67, "DD-PBE0": 1.67, "HISS": 1.69, "HSE06, relaxed": 1.66}}, "log10 of the rate per second of the lowest hop found at charge −1 (F moves to another place), at 100 °C": {"sites": 12, "mean": {"r²SCAN": -1.3, "HSE06": -1.3, "DD-PBE0": -1.3, "HISS": -1.6, "HSE06, relaxed": -1.2}, "standard_deviation": {"r²SCAN": 5.1, "HSE06": 5.1, "DD-PBE0": 5.1, "HISS": 5.5, "HSE06, relaxed": 5.1}}, "log10 of the rate per second of the lowest hop found at charge −1 (F moves to another place), at 250 °C": {"sites": 12, "mean": {"r²SCAN": 2.6, "HSE06": 2.6, "DD-PBE0": 2.6, "HISS": 2.4, "HSE06, relaxed": 2.7}, "standard_deviation": {"r²SCAN": 3.6, "HSE06": 3.6, "DD-PBE0": 3.6, "HISS": 3.9, "HSE06, relaxed": 3.6}}, "log10 of the rate per second of the lowest hop found at charge −1 (F moves to another place), at 400 °C": {"sites": 12, "mean": {"r²SCAN": 4.8, "HSE06": 4.8, "DD-PBE0": 4.8, "HISS": 4.6, "HSE06, relaxed": 4.8}, "standard_deviation": {"r²SCAN": 2.8, "HSE06": 2.8, "DD-PBE0": 2.8, "HISS": 3.0, "HSE06, relaxed": 2.8}}}